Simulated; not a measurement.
{"formula": "Ba(AsF6)F", "space_group": "P-1", "property": "infrared spectrum", "method": {"name": "r²SCAN, from the harmonic vibrations at Γ and the Born charges", "program": "dft", "known_error": "In our tests of r²SCAN on 200 measured infrared and Raman lines of 41 crystals, half of the frequencies were within 1.6% and nine in ten within 7%, soft ones worst, but no intensity was compared with a measurement."}, "notes": ["By symmetry, the optical modes are 27Ag, seen in Raman spectra alone; and 24Au, seen in infrared spectra alone.", "Only a few kinds of bond are examined in naming a mode's motion, so it may also stretch others.", "The lines are at their harmonic, transverse frequencies. Stability away from Γ wasn't calculated. Intensities are areas, averaged over directions and for a mole of the formula as it's written. A relative one has the largest as 100, and is null where symmetry forbids the line. Only the main shares of the kinetic energy are given.", "The remaining notes are on the crystal's structure and ground state.", "The gap of a halide in r²SCAN is typically 25 to 35% too narrow, by our tests."], "caution": "Some of these results are doubtful; see the notes after them.", "values": {"infrared_active_lines": 24, "strongest_line_cm-1": 675, "its_intensity_km_per_mol": 315, "total_intensity_km_per_mol": 1943, "highest_polar_longitudinal_frequency_cm-1": 742, "lines": [{"frequency_cm-1": 51, "symmetry": "Au", "relative_intensity": 7, "raman_active": false, "kinetic_energy": "Ba 45%, F 39%, As 15%"}, {"frequency_cm-1": 54, "symmetry": "Ag", "relative_intensity": null, "raman_active": true, "kinetic_energy": "Ba 64%, F 22%"}, {"frequency_cm-1": 57, "symmetry": "Ag", "relative_intensity": null, "raman_active": true, "kinetic_energy": "F 57%, As 35%", "motion": "shifts AsF₆ groups"}, {"frequency_cm-1": 65, "symmetry": "Au", "relative_intensity": 8, "raman_active": false, "kinetic_energy": "F 54%, Ba 35%"}, {"frequency_cm-1": 73, "symmetry": "Au", "relative_intensity": 6, "raman_active": false, "kinetic_energy": "F 68%, Ba 25%"}, {"frequency_cm-1": 77, "symmetry": "Ag", "relative_intensity": null, "raman_active": true, "kinetic_energy": "Ba 50%, F 36%"}, {"frequency_cm-1": 85, "symmetry": "Ag", "relative_intensity": null, "raman_active": true, "kinetic_energy": "F 47%, Ba 42%"}, {"frequency_cm-1": 87, "symmetry": "Ag", "relative_intensity": null, "raman_active": true, "kinetic_energy": "F 48%, As 31%, Ba 22%", "motion": "shifts AsF₆ groups"}, {"frequency_cm-1": 89, "symmetry": "Au", "relative_intensity": 6, "raman_active": false, "kinetic_energy": "F 85%", "motion": "turns AsF₆ groups"}, {"frequency_cm-1": 92, "symmetry": "Ag", "relative_intensity": null, "raman_active": true, "kinetic_energy": "F 98%", "motion": "turns AsF₆ groups"}, {"frequency_cm-1": 96, "symmetry": "Au", "relative_intensity": 15, "raman_active": false, "kinetic_energy": "F 54%, Ba 37%"}, {"frequency_cm-1": 100, "symmetry": "Ag", "relative_intensity": null, "raman_active": true, "kinetic_energy": "F 92%", "motion": "turns AsF₆ groups"}, {"frequency_cm-1": 101, "symmetry": "Au", "relative_intensity": 0, "raman_active": false, "kinetic_energy": "F 95%", "motion": "turns AsF₆ groups"}, {"frequency_cm-1": 107, "symmetry": "Ag", "relative_intensity": null, "raman_active": true, "kinetic_energy": "F 85%", "motion": "turns AsF₆ groups"}, {"frequency_cm-1": 127, "symmetry": "Ag", "relative_intensity": null, "raman_active": true, "kinetic_energy": "Ba 88%"}, {"frequency_cm-1": 141, "symmetry": "Ag", "relative_intensity": null, "raman_active": true, "kinetic_energy": "F 88%"}, {"frequency_cm-1": 166, "symmetry": "Au", "relative_intensity": 16, "raman_active": false, "kinetic_energy": "F 94%"}, {"frequency_cm-1": 240, "symmetry": "Au", "relative_intensity": 42, "raman_active": false, "kinetic_energy": "F 92%"}, {"frequency_cm-1": 244, "symmetry": "Au", "relative_intensity": 17, "raman_active": false, "kinetic_energy": "F 98%", "motion": "bends AsF₆ groups"}, {"frequency_cm-1": 244, "symmetry": "Ag", "relative_intensity": null, "raman_active": true, "kinetic_energy": "F 100%", "motion": "bends AsF₆ groups"}, {"frequency_cm-1": 247, "symmetry": "Ag", "relative_intensity": null, "raman_active": true, "kinetic_energy": "F 100%", "motion": "bends AsF₆ groups"}, {"frequency_cm-1": 250, "symmetry": "Au", "relative_intensity": 2, "raman_active": false, "kinetic_energy": "F 100%", "motion": "bends AsF₆ groups"}, {"frequency_cm-1": 250, "symmetry": "Ag", "relative_intensity": null, "raman_active": true, "kinetic_energy": "F 100%", "motion": "bends AsF₆ groups"}, {"frequency_cm-1": 252, "symmetry": "Au", "relative_intensity": 8, "raman_active": false, "kinetic_energy": "F 99%", "motion": "bends AsF₆ groups"}, {"frequency_cm-1": 262, "symmetry": "Ag", "relative_intensity": null, "raman_active": true, "kinetic_energy": "F 99%"}, {"frequency_cm-1": 280, "symmetry": "Au", "relative_intensity": 56, "raman_active": false, "kinetic_energy": "F 91%"}, {"frequency_cm-1": 304, "symmetry": "Ag", "relative_intensity": null, "raman_active": true, "kinetic_energy": "F 97%"}, {"frequency_cm-1": 352, "symmetry": "Au", "relative_intensity": 3, "raman_active": false, "kinetic_energy": "F 97%", "motion": "bends AsF₆ groups"}, {"frequency_cm-1": 357, "symmetry": "Au", "relative_intensity": 10, "raman_active": false, "kinetic_energy": "F 91%", "motion": "bends AsF₆ groups"}, {"frequency_cm-1": 359, "symmetry": "Ag", "relative_intensity": null, "raman_active": true, "kinetic_energy": "F 100%", "motion": "bends AsF₆ groups"}, {"frequency_cm-1": 365, "symmetry": "Ag", "relative_intensity": null, "raman_active": true, "kinetic_energy": "F 97%", "motion": "bends AsF₆ groups"}, {"frequency_cm-1": 370, "symmetry": "Au", "relative_intensity": 4, "raman_active": false, "kinetic_energy": "F 97%", "motion": "bends AsF₆ groups"}, {"frequency_cm-1": 371, "symmetry": "Ag", "relative_intensity": null, "raman_active": true, "kinetic_energy": "F 95%", "motion": "bends AsF₆ groups"}, {"frequency_cm-1": 372, "symmetry": "Au", "relative_intensity": 34, "raman_active": false, "kinetic_energy": "F 70%, As 30%", "motion": "bends AsF₆ groups"}, {"frequency_cm-1": 374, "symmetry": "Ag", "relative_intensity": null, "raman_active": true, "kinetic_energy": "F 74%, As 26%", "motion": "bends AsF₆ groups"}, {"frequency_cm-1": 378, "symmetry": "Au", "relative_intensity": 28, "raman_active": false, "kinetic_energy": "F 71%, As 29%", "motion": "bends AsF₆ groups"}, {"frequency_cm-1": 390, "symmetry": "Au", "relative_intensity": 28, "raman_active": false, "kinetic_energy": "F 73%, As 26%", "motion": "bends AsF₆ groups"}, {"frequency_cm-1": 393, "symmetry": "Ag", "relative_intensity": null, "raman_active": true, "kinetic_energy": "F 73%, As 26%", "motion": "bends AsF₆ groups"}, {"frequency_cm-1": 402, "symmetry": "Ag", "relative_intensity": null, "raman_active": true, "kinetic_energy": "F 72%, As 27%", "motion": "bends AsF₆ groups"}, {"frequency_cm-1": 551, "symmetry": "Au", "relative_intensity": 3, "raman_active": false, "kinetic_energy": "F 99%", "motion": "stretches As–F antisymmetrically"}, {"frequency_cm-1": 557, "symmetry": "Ag", "relative_intensity": null, "raman_active": true, "kinetic_energy": "F 99%", "motion": "stretches As–F antisymmetrically"}, {"frequency_cm-1": 559, "symmetry": "Ag", "relative_intensity": null, "raman_active": true, "kinetic_energy": "F 99%", "motion": "stretches As–F antisymmetrically"}, {"frequency_cm-1": 571, "symmetry": "Au", "relative_intensity": 5, "raman_active": false, "kinetic_energy": "F 99%", "motion": "stretches As–F antisymmetrically"}, {"frequency_cm-1": 656, "symmetry": "Au", "relative_intensity": 46, "raman_active": false, "kinetic_energy": "F 87%", "motion": "stretches As–F"}, {"frequency_cm-1": 662, "symmetry": "Ag", "relative_intensity": null, "raman_active": true, "kinetic_energy": "F 88%", "motion": "stretches As–F"}, {"frequency_cm-1": 675, "symmetry": "Au", "relative_intensity": 100, "raman_active": false, "kinetic_energy": "F 73%, As 27%", "motion": "stretches As–F antisymmetrically"}, {"frequency_cm-1": 678, "symmetry": "Ag", "relative_intensity": null, "raman_active": true, "kinetic_energy": "F 81%, As 19%", "motion": "stretches As–F"}, {"frequency_cm-1": 684, "symmetry": "Au", "relative_intensity": 82, "raman_active": false, "kinetic_energy": "F 79%, As 21%", "motion": "stretches As–F antisymmetrically"}, {"frequency_cm-1": 692, "symmetry": "Au", "relative_intensity": 90, "raman_active": false, "kinetic_energy": "F 77%, As 22%", "motion": "stretches As–F antisymmetrically"}, {"frequency_cm-1": 697, "symmetry": "Ag", "relative_intensity": null, "raman_active": true, "kinetic_energy": "F 69%, As 31%", "motion": "stretches As–F antisymmetrically"}, {"frequency_cm-1": 704, "symmetry": "Ag", "relative_intensity": null, "raman_active": true, "kinetic_energy": "F 73%, As 27%", "motion": "stretches As–F antisymmetrically"}]}, "structure": {"cell": {"a": 4.75, "b": 7.469, "c": 7.633, "alpha": 106.83, "beta": 102.17, "gamma": 90.23}, "sites": [["Ba", "2i", 0.1691, 0.3368, 0.2783], ["As", "2i", 0.3543, 0.1872, 0.7902], ["F", "2i", 0.0882, 0.0642, 0.846], ["F", "2i", 0.1305, 0.1816, 0.5783], ["F", "2i", 0.212, 0.3956, 0.9007], ["F", "2i", 0.2851, 0.5809, 0.5994], ["F", "2i", 0.3776, 0.6884, 0.2565], ["F", "2i", 0.4258, 0.7995, 0.9905], ["F", "2i", 0.4899, 0.977, 0.6895]], "relaxed_in": "r²SCAN", "starting_structure": "a guess, made by putting other elements into another crystal's structure, and relaxing or resizing it with learned potentials"}, "ground_state": {"method": "r²SCAN", "program": "dft", "energy_above_hull_meV_per_atom": 0, "magnetic_order": "none"}, "notes_on_the_results": {"notes": ["The second strongest line, at 692 cm⁻¹, is 90% as strong as the strongest, so a small error could make them change places.", "The Born charges, as means over directions and each element's atoms, are 2.69 for Ba, 4.03 for As and −0.96 for F. A line's dipole needn't follow from the mean Born charges, since their principal values run from −1.73 to −0.61 for F."]}, "run_times": {"this_property": ["r²SCAN DFPT Γ-point phonons, permittivity and Born charges with their ground state (18 atoms, 45 k-points, further k-points of its own for the field's response): 59 s on 16 vCPUs (AMD EPYC)."]}}